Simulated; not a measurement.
{"series": "Adsorption of the chlorosilanes on β-Si₃N₄(0001) with 6.0 OH and 6.0 NH per nm², beyond DFT", "what_changes": "the number of Cl", "about": "These values are gathered from the members' own records, and the series may have further members that aren't given here. A pair of members is compared in the methods that have both. The methods disagree on it if two put it in opposite orders, each by more than any stated margin, and it's otherwise too close to tell if one is within that margin. Signs are counted likewise. A percentage is null where the mean size is within the margin. Agreement between methods doesn't show that they're right.", "quantities": [{"quantity": "adsorption energy, in eV", "methods_and_checks": ["Plane-wave PAW DFT, with one adsorbate in a periodic slab's cell. A learned potential proposed the poses, r²SCAN+rVV10 relaxed the best, and the other functionals took its lowest structure, which they relaxed again on metals and left as it was elsewhere, so another form may be lower in them. Each value is for the lowest structure found in which the adsorbate stays whole, counted from the clean slab and the free adsorbate, and is negative for binding. A member that reacted in every start, or in effect in its lowest structure, is missing. Reactions weren't searched for and no barrier was calculated, so a member with no remark on a lower product may be only metastable too. Members can also differ in their cell, as each one's coverage shows, and unlike surfaces in their slab's thickness and in how fully they're ended. The methods beyond DFT are single points on r²SCAN+rVV10's structures. The RPA takes the whole slab and PBEsol's orbitals, and rSE adds renormalised single excitations. A CCSD(T)-corrected value is RPA+rSE's on the slab, or failing that r²SCAN+rVV10's, plus CCSD(T)'s difference from it on a capped cluster."], "members": [{"member": "SiH4", "note": "0.7 per nm²; no bond to the surface; counted from a metastable form of the clean slab; in r²SCAN+rVV10 its class is unchecked against measurements; in CCSD(T) its class is unchecked against measurements", "CCSD(T)-corrected": -0.24, "RPA+rSE": -0.26, "RPA": -0.17, "r²SCAN+rVV10": -0.28, "rev-vdW-DF2": -0.23, "RPBE-D3": -0.26, "HSE06-D3": -0.33, "ωB97M-V": -0.32}, {"member": "SiCl4", "note": "0.7 per nm²; no bond to the surface; counted from a metastable form of the clean slab; in r²SCAN+rVV10 its class is unchecked against measurements; in CCSD(T) its class is unchecked against measurements", "CCSD(T)-corrected": -0.36, "RPA+rSE": -0.38, "RPA": -0.3, "r²SCAN+rVV10": -0.41, "rev-vdW-DF2": -0.34, "RPBE-D3": -0.37, "HSE06-D3": -0.48, "ωB97M-V": -0.45}], "agreement": {"margin": 0.05, "all methods": {"on_each_member's_sign": {"agree": 2, "disagree": 0}, "on_each_pair's_order": {"agree": 1, "disagree": 0}}, "RPA+rSE against CCSD(T)-corrected": {"on_each_member's_sign": {"agree": 2, "disagree": 0}, "on_each_pair's_order": {"agree": 1, "disagree": 0}, "mean_difference": -0.02, "mean_absolute_difference_as_percent_of_the_mean_size": 6.7, "mean_absolute_difference_in_changes_between_members_as_percent_of_their_mean_size": 0.0}, "RPA against CCSD(T)-corrected": {"on_each_member's_sign": {"agree": 2, "disagree": 0}, "on_each_pair's_order": {"agree": 1, "disagree": 0}, "mean_difference": 0.065, "mean_absolute_difference_as_percent_of_the_mean_size": 21.7, "mean_absolute_difference_in_changes_between_members_as_percent_of_their_mean_size": 8.3}, "r²SCAN+rVV10 against CCSD(T)-corrected": {"on_each_member's_sign": {"agree": 2, "disagree": 0}, "on_each_pair's_order": {"agree": 1, "disagree": 0}, "mean_difference": -0.045, "mean_absolute_difference_as_percent_of_the_mean_size": 15.0, "mean_absolute_difference_in_changes_between_members_as_percent_of_their_mean_size": 8.3}, "rev-vdW-DF2 against CCSD(T)-corrected": {"on_each_member's_sign": {"agree": 2, "disagree": 0}, "on_each_pair's_order": {"agree": 1, "disagree": 0}, "mean_difference": 0.015, "mean_absolute_difference_as_percent_of_the_mean_size": 5.0, "mean_absolute_difference_in_changes_between_members_as_percent_of_their_mean_size": 8.3}, "RPBE-D3 against CCSD(T)-corrected": {"on_each_member's_sign": {"agree": 2, "disagree": 0}, "on_each_pair's_order": {"agree": 1, "disagree": 0}, "mean_difference": -0.015, "mean_absolute_difference_as_percent_of_the_mean_size": 5.0, "mean_absolute_difference_in_changes_between_members_as_percent_of_their_mean_size": 8.3}, "HSE06-D3 against CCSD(T)-corrected": {"on_each_member's_sign": {"agree": 2, "disagree": 0}, "on_each_pair's_order": {"agree": 1, "disagree": 0}, "mean_difference": -0.105, "mean_absolute_difference_as_percent_of_the_mean_size": 35.0, "mean_absolute_difference_in_changes_between_members_as_percent_of_their_mean_size": 25.0}, "ωB97M-V against CCSD(T)-corrected": {"on_each_member's_sign": {"agree": 2, "disagree": 0}, "on_each_pair's_order": {"agree": 1, "disagree": 0}, "mean_difference": -0.085, "mean_absolute_difference_as_percent_of_the_mean_size": 28.3, "mean_absolute_difference_in_changes_between_members_as_percent_of_their_mean_size": 8.3}}}]}